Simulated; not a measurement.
{"formula": "KGdBeF6", "space_group": "P2_1/m", "property": "Bader charges", "method": {"name": "r²SCAN, with Bader's analysis of the density", "program": "our DFT code", "known_error": "In our tests on over 100 crystals, our DFT code's and VASP's mean charges of an element differed by 0.01 e in the median, and by about 0.3 e at most, in perchlorates, where our DFT code's match a calculation with all the electrons."}, "notes": ["Sites are numbered by element in the order of the structure's list, and are given only where an element's atoms differ by 0.05 e or more.", "A Bader charge is not an oxidation state: in a salt it's usually smaller, and in an alloy it also counts how the atoms share the space.", "Our own script averages the atoms' charges, and gives any maximum of the density on a bond between two like atoms of a non-metal or metalloid to those atoms.", "The remaining notes are on the crystal's structure and ground state.", "The gap of a halide in r²SCAN is typically 25 to 35% too narrow, by our tests.", "r²SCAN can choose the wrong magnetic order, or give one to a crystal that really has none."], "caution": "The crystal's structure or ground state is in some doubt; see the notes after the results.", "values": {"mean_charges_e": {"K": 0.91, "Gd": 2.37, "Be": 1.78, "F": -0.84}, "charges_of_unlike_sites_e": {"F1": -0.86, "F2": -0.87, "F3": -0.86, "F4": -0.81}, "mean_basin_volumes_Å3": {"K": 19.3, "Gd": 13.5, "Be": 1.3, "F": 14.5}}, "structure": {"cell": {"a": 6.316, "b": 5.923, "c": 7.03, "beta": 112.61}, "sites": [["K", "2e", 0.0693, 0.25, 0.2082], ["Gd", "2e", 0.3849, 0.25, 0.8193], ["Be", "2e", 0.7644, 0.25, 0.5324], ["F", "2e", 0.5439, 0.25, 0.5739], ["F", "2e", 0.9792, 0.25, 0.7379], ["F", "4f", 0.2266, 0.5405, 0.5965], ["F", "4f", 0.3151, 0.5023, 0.0383]], "relaxed_in": "r²SCAN", "starting_structure": "a guess, made by putting other elements into another crystal's structure, and relaxing or resizing it with learned potentials"}, "ground_state": {"method": "r²SCAN", "program": "our DFT code", "energy_above_hull_meV_per_atom": 0, "magnetic_order": "ferromagnetic", "kind_of_order_is_decided_in_this_method": false}, "notes_on_the_results": {"notes": ["The remaining notes are on the crystal's structure and ground state.", "The magnetic order is undecided, since the lowest states are too close to rank with confidence.", "The gap depends on the order: in r²SCAN and on the same k-points, another state, with opposed spins and no net moment, has a gap that is 0.09 eV wider."]}, "run_times": {"this_property": ["Our DFT code, r²SCAN single point with Bader charges (18 atoms, 160 k-points, spin-polarised): 30 s on 16 vCPUs (AMD EPYC)."]}}